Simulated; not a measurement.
{"formula": "FrBe2(BO3)F2", "space_group": "R32", "property": "Bader charges", "method": {"name": "r²SCAN, with Bader's analysis of the density", "program": "our DFT code", "known_error": "In our tests on over 100 crystals, our DFT code's and VASP's mean charges of an element differed by 0.01 e in the median, and by about 0.3 e at most, in perchlorates, where our DFT code's match a calculation with all the electrons."}, "notes": ["A Bader charge is not an oxidation state: in a salt it's usually smaller, and in an alloy it also counts how the atoms share the space.", "Our own script averages the atoms' charges, and gives any maximum of the density on a bond between two like atoms of a non-metal or metalloid to those atoms.", "The values leave out spin–orbit coupling.", "The remaining notes are on the crystal's structure and ground state.", "Nearly all the compounds of Fr from which the hull is built are copies of like elements' compounds, so a missing competing phase is likelier than usual.", "The gap in r²SCAN is typically 20 to 30% too narrow, by our tests."], "structure": {"cell": {"a": 4.464, "c": 22.026}, "sites": [["Fr", "3a", 0, 0, 0], ["Be", "6c", 0, 0, 0.1915], ["B", "3b", 0, 0, 0.5], ["O", "9e", 0.6923, 0, 0.5], ["F", "6c", 0, 0, 0.2612]], "relaxed_in": "r²SCAN", "starting_structure": "a guess, made by putting other elements into another crystal's structure, with its cell estimated from like compounds, by learned potentials and a fit to DFT's volumes"}, "values": {"mean_charges_e": {"Fr": 0.95, "Be": 1.77, "B": 2.42, "O": -1.69, "F": -0.92}, "mean_basin_volumes_Å3": {"Fr": 40.4, "Be": 1.4, "B": 1.7, "O": 15.6, "F": 16.6}}, "ground_state": {"method": "r²SCAN", "program": "our DFT code", "energy_above_hull_meV_per_atom": 0, "magnetic_order": "none"}, "run_times": {"this_property": ["Our DFT code, r²SCAN single point with Bader charges (9 atoms, 338 k-points): 23 s on 4 vCPUs (Intel Xeon)."]}}